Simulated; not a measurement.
{"series": "Adsorption of TiCl4 on monoclinic ZrO₂(-111)", "what_changes": "how the surface is ended", "about": "These values are gathered from the members' own records, and the series may have further members that aren't given here. A pair of members is compared in the methods that have both. The methods disagree on it if two put it in opposite orders, each by more than any stated margin, and it's otherwise too close to tell if one is within that margin. Signs are counted likewise. A percentage is null where the mean size is within the margin. Agreement between methods doesn't show that they're right.", "quantities": [{"quantity": "adsorption energy, in eV", "methods_and_checks": ["Plane-wave PAW DFT, with one adsorbate in a periodic slab's cell. A learned potential proposed the poses, r²SCAN+rVV10 relaxed the best, and the other functionals took its lowest structure, which they relaxed again on metals and left as it was elsewhere, so another form may be lower in them. Each value is for the lowest structure found in which the adsorbate stays whole, counted from the clean slab and the free adsorbate, and is negative for binding. A member that reacted in every start, or in effect in its lowest structure, is missing. Reactions weren't searched for and no barrier was calculated, so a member with no remark on a lower product may be only metastable too. Members can also differ in their cell, as each one's coverage shows, and unlike surfaces in their slab's thickness and in how fully they're ended."], "members": [{"member": "bare monoclinic ZrO₂(-111)", "note": "0.8 per nm²; Ti bonded to the surface's O at 1.74 Å; its class is unchecked against measurements", "r²SCAN+rVV10": -3.05, "rev-vdW-DF2": -2.56, "RPBE-D3": -2.27, "HSE06-D3": -3.39, "ωB97M-V": -3.29}, {"member": "fluorinated monoclinic ZrO₂(-111), with 18.0 F per nm²", "note": "0.8 per nm²; Cl bonded to the surface's Zr at 2.48 Å, with 1 Ti–Cl bond much stretched, with 3 Zr–F bonds of the slab opened; counted from a metastable form of the clean slab; its class is unchecked against measurements; its own record has a doubt", "r²SCAN+rVV10": -0.97, "rev-vdW-DF2": -0.66, "RPBE-D3": -0.39, "HSE06-D3": -1.21, "ωB97M-V": -1.04}, {"member": "hydroxylated monoclinic ZrO₂(-111), with 4.5 bridging OH per nm²", "note": "0.8 per nm²; Ti bonded to the surface's O at 1.94 Å, hydrogen-bonded, with 1 Zr–O bond of the slab opened; its class is unchecked against measurements", "r²SCAN+rVV10": -2.87, "rev-vdW-DF2": -2.38, "RPBE-D3": -2.16, "HSE06-D3": -3.32, "ωB97M-V": -3.04}, {"member": "hydroxylated monoclinic ZrO₂(-111), with 2.3 terminal OH, 2.3 bridging OH and 2.3 H₂O per nm²", "note": "0.8 per nm²; Ti bonded to the surface's O at 1.87 Å, hydrogen-bonded, with 1 Ti–Cl bond much stretched, with 2 Zr–O bonds of the slab opened; its class is unchecked against measurements; its own record has a doubt", "r²SCAN+rVV10": -2.41, "rev-vdW-DF2": -1.93, "RPBE-D3": -1.71, "HSE06-D3": -2.74, "ωB97M-V": -2.5}], "agreement": {"margin": 0.05, "all methods": {"on_each_member's_sign": {"agree": 4, "disagree": 0}, "on_each_pair's_order": {"agree": 6, "disagree": 0}}, "rev-vdW-DF2 against r²SCAN+rVV10": {"on_each_member's_sign": {"agree": 4, "disagree": 0}, "on_each_pair's_order": {"agree": 6, "disagree": 0}, "mean_difference": 0.443, "mean_absolute_difference_as_percent_of_the_mean_size": 19.0, "mean_absolute_difference_in_changes_between_members_as_percent_of_their_mean_size": 8.2}, "RPBE-D3 against r²SCAN+rVV10": {"on_each_member's_sign": {"agree": 4, "disagree": 0}, "on_each_pair's_order": {"agree": 6, "disagree": 0}, "mean_difference": 0.693, "mean_absolute_difference_as_percent_of_the_mean_size": 29.8, "mean_absolute_difference_in_changes_between_members_as_percent_of_their_mean_size": 9.1}, "HSE06-D3 against r²SCAN+rVV10": {"on_each_member's_sign": {"agree": 4, "disagree": 0}, "on_each_pair's_order": {"agree": 6, "disagree": 0}, "mean_difference": -0.34, "mean_absolute_difference_as_percent_of_the_mean_size": 14.6, "mean_absolute_difference_in_changes_between_members_as_percent_of_their_mean_size": 9.6}, "ωB97M-V against r²SCAN+rVV10": {"on_each_member's_sign": {"agree": 4, "disagree": 0}, "on_each_pair's_order": {"agree": 6, "disagree": 0}, "mean_difference": -0.143, "mean_absolute_difference_as_percent_of_the_mean_size": 6.1, "mean_absolute_difference_in_changes_between_members_as_percent_of_their_mean_size": 8.8}}}]}